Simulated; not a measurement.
{"formula": "Y6GeAs2Te3", "space_group": "C2/m", "property": "Bader charges", "method": {"name": "r²SCAN+rVV10, with Bader's analysis of the density", "program": "our DFT code", "known_error": "In our tests on over 100 crystals, our DFT code's and VASP's mean charges of an element differed by 0.01 e in the median, and by about 0.3 e at most, in perchlorates, where our DFT code's match a calculation with all the electrons."}, "notes": ["A Bader charge is not an oxidation state: in a salt it's usually smaller, and in an alloy it also counts how the atoms share the space.", "Our own script averages the atoms' charges, and gives any maximum of the density on a bond between two like atoms of a non-metal or metalloid to those atoms.", "Electrons between the atoms, as in an electride, count as an atom's unless the density has a maximum there.", "The values leave out spin–orbit coupling."], "values": {"mean_charges_e": {"Y": 1.74, "Ge": -2.17, "As": -1.97, "Te": -1.43}, "mean_basin_volumes_Å3": {"Y": 16.4, "Ge": 35.2, "As": 34.3, "Te": 40.2}}, "structure": {"cell": {"a": 18.572, "b": 4.2, "c": 8.545, "beta": 104.66}, "sites": [["Y", "4i", 0.1584, 0, 0.0985], ["Y", "4i", 0.1733, 0, 0.5667], ["Y", "4i", 0.4944, 0, 0.769], ["Ge", "2a", 0, 0, 0], ["As", "4i", 0.3329, 0, 0.6657], ["Te", "2c", 0, 0, 0.5], ["Te", "4i", 0.3321, 0, 0.167]], "relaxed_in": "r²SCAN+rVV10", "starting_structure": "a guess, made by putting other elements into a known structure and scaling its cell"}, "ground_state": {"method": "r²SCAN+rVV10", "program": "our DFT code", "energy_above_hull_meV_per_atom": 4, "magnetic_order": "none"}, "run_times": {"this_property": ["Our DFT code, r²SCAN+rVV10 single point with Bader charges (12 atoms, 288 k-points): 28 s on 16 vCPUs (Intel Xeon)."]}}